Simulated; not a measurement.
{"material": "R-3m Y₂C(0001) on F-43m CdTe(110)", "family": "metals on semiconductors and insulators", "design": {"substrate": "CdTe", "film": "Y2C", "fit": 1}, "method": "One abrupt interface between two stoichiometric slabs in vacuum, at 0 K, with the film strained to the substrate. Indices are on the axes of each space group's standard setting. Each crystal was relaxed beforehand in r²SCAN+rVV10 in VASP. The learned potential PET-MAD ranked its faces and endings, and with D3 chose the arrangement, and but for magnetic metals and some other magnets set the film's thinning and inner displacements and each slab's far face, which DFT holds as they are. r²SCAN+rVV10 in our DFT code (PAW, 480 eV, dipole correction) relaxed up to 6 Å on each side of the interface, and the same atoms of each slab alone, for up to three pairs of endings. The values are those of the pair with the highest work of separation less the cost of its two cuts, which is the potential's less what the bare slabs gain in DFT. Band edges are those of the unstrained bulk crystals in HSE06, plus any spin–orbit shift from r²SCAN in VASP, lined up by the atoms' potentials in each slab's middle, and followed to the interface along any field there.", "check_against_measurements": {"summary": "The barriers were compared with published measurements on 249 pairs, whatever face was measured and with a pair's two barriers related by its measured gap, and were 0.45 eV off for electrons and 0.53 for holes (root mean square), with the largest misses on wide gaps. Their differences between two substrates under one metal beat predicting none, though for electrons only narrowly without the gaps of over 5 eV, but those between two metals on one substrate didn't: they were 0.44 eV off against 0.38, though 70% of those measured at 0.2 eV or more had the right sign. The works were compared with those of 62 pairs, mostly from liquid drops on ceramics or glass and then raised by 28% (the median by which the solid metals' calculated surface energies exceed their liquids' measured surface tensions), and were 0.76 J/m² too high on average, most of all on nitrides, SiC and diamond, and their differences were worse than predicting none (1.04 against 0.54 J/m²). The dipole is unchecked. Where two metals' barriers were calculated to differ by 0.65 eV or more, the measured difference was typically a third of that, so a ranking of metals is the calculation's, and may not hold in real contacts. The 25 electron barriers that were calculated at 0.6 eV or less, with 1.5 eV or more for holes, were 0.5 eV too low on average. About a fifth of the library was added after this comparison: most of its magnets, ordered alloys and semimetals, every crystal of over 24 atoms, and those with Pr, Nd or a noble gas. Eleven electron barriers with those metals, seven of them Cr's, were then 0.77 eV off, or 0.43 without Cr on BN, which was 2.2 eV too low. Three more were stopped unfinished.", "properties": {"electron barrier": {"bar": "missed, with an error in a change of substrate of 0.63 eV, against a bar of 0.40 and 1.31 for predicting no change", "least_change_taken_as_resolved": "0.65 eV"}, "hole barrier": {"bar": "missed, with an error in a change of substrate of 0.80 eV, against a bar of 0.40 and 1.71 for predicting no change", "least_change_taken_as_resolved": "0.8 eV"}}, "failed": {"a barrier's change between two metals on one substrate": "an error of 0.44 eV, against a bar of 0.40 and 0.38 for predicting no change", "work of separation": "an error in a change of 1.04 J/m², against a bar of 0.45 and 0.54 for predicting no change"}}, "known_limit": "Against measurements of liquid metals on crystals with a gap, this method's works of separation did worse than predicting no change. They are those of ideal, clean faces, and can be many times the measured ones, above all on diamond, SiC and nitrides. Our DFT code often warns that a k-mesh, which is shifted off Γ, lacks the crystal's symmetry. For 107 bulk crystals with that warning, the HSE06 gaps were within 0.1 eV of VASP's. Its effect on the slabs is untested.", "warnings": ["Nothing tests how far the two crystals would react in time, or whether this interface could be grown. Other faces, endings or oxygen contents can give very different values."], "caution": "Some of these results are doubtful; see the notes after them.", "substrate": {"formula": "CdTe", "space_group": "F-43m", "lattice_lengths_A": [6.527, 6.527, 6.527], "face": "(110)", "cells_in_the_ending": 1, "outer_planes_before_relaxing": "CdTe, CdTe at 2.3 Å", "on_the_relaxed_bare_face": "each element's outermost atom lies at a depth of 0.0 Å for Te and 0.8 Å for Cd", "hse06_gap_eV": 1.29, "r2scan_rvv10_gap_without_spin_orbit_coupling_eV": 1.17, "spin_orbit_coupling_included": true, "bare_ionisation_energy_eV": 5.45, "bare_electron_affinity_eV": 4.16}, "film": {"formula": "Y2C", "space_group": "R-3m", "lattice_lengths_A": [3.61, 3.61, 18.305], "face": "(0001)", "cells_in_the_ending": 1, "outer_planes_before_relaxing": "Y, C at 1.3 Å, Y at 2.7 Å", "on_the_relaxed_bare_face": "each element's outermost atom lies at a depth of 0.0 Å for Y and 1.2 Å for C", "note": "The lattice lengths are the unstrained crystal's, and the bare levels the strained film's.", "bare_work_function_eV": 3.95}, "fit": "8 cells of Y₂C(0001) on 3 of CdTe(110), with [10-10] along [001], in 90.4 Å² and 108 atoms; the film is strained by +4.4% and −4.1% in the plane and +0.1% along its normal", "values": {"electron_barrier_eV": 0.05, "hole_barrier_eV": 1.24, "work_of_separation_J_per_m2": 1.91, "shortest_distance_across_A": 3.06, "interface_dipole_eV": -0.25}, "standard_errors": {"electron_barrier_eV": 0.2, "hole_barrier_eV": 0.2, "interface_dipole_eV": 0.2}, "definitions": {"electron_barrier_eV": "The substrate's conduction edge less the Fermi level.", "hole_barrier_eV": "The Fermi level less the substrate's valence edge.", "work_of_separation_J_per_m2": "The energy to part the interface into two relaxed slabs, with the film still strained.", "shortest_distance_across_A": "The shortest distance between an atom of the substrate and one of the film.", "interface_dipole_eV": "How far joining raises the film's levels against the substrate's, from where a common vacuum level puts them.", "standard_errors": "Rough allowances for tied endings, a field in a slab, charge in r²SCAN's bands or a semimetal's gap on the k-mesh. They aren't statistical, and leave out the method's own error."}, "search": ["the learned potential PET-MAD, with D3's dispersion, relaxed 32 placings, and has a work of separation of 1.80 J/m² for this one", "CdTe ends, before relaxing and in one cell of its face, in CdTe, CdTe at 2.3 Å", "Y₂C ends, before relaxing and in one cell of its face, in Y, C at 1.3 Å, Y at 2.7 Å"], "other_endings": [], "bonding": "shortest distance across 3.06 Å (Y–Te, the film's atom first); contacts within 1.17 times their covalent radii and 0.7 Å of both atoms' shortest: Y–Te 10.0 per nm² at 3.06–3.43 Å, Y–Cd 10.0 per nm² at 3.19–3.32 Å", "structure": {"cell_A": [[0.0, 6.527, 0.0], [-13.846, 0.0, 0.0], [0.0, 0.0, 46.08]], "symbols": "Cd Te Cd Te Cd Te Cd Te Cd Te Cd Te Cd Te Cd Te Cd Te Cd Te Cd Te Cd Te Cd Te Cd Te Cd Te Cd Te Cd Te Cd Te Cd Te Cd Te Cd Te Cd Te Cd Te Cd Te Cd Te Cd Te Cd Te Cd Te Cd Te Cd Te Y C Y Y C Y Y C Y Y C Y Y C Y Y C Y Y C Y Y C Y Y C Y Y C Y Y C Y Y C Y Y C Y Y C Y Y C Y Y C Y", "substrate_atoms": 60, "positions_from_the_learned_potential_A": [[-6.93, 3.73, 7.61], [-9.23, 5.04, 6.8], [-9.23, 6.46, 9.22], [-6.93, 1.58, 9.35], [-6.92, 3.26, 11.61], [-9.23, 4.9, 11.61], [-9.23, 6.53, 13.92], [-6.92, 1.63, 13.92], [-6.92, 3.26, 16.23], [-9.23, 4.9, 16.23], [-9.23, 0.0, 18.53], [-6.92, 1.63, 18.53], [-6.92, 3.26, 20.84], [-9.23, 4.9, 20.84], [-9.23, 0.0, 23.15], [-6.92, 1.63, 23.15], [-6.93, 3.29, 25.38], [-9.29, 4.84, 25.42], [-8.45, 5.66, 27.99], [-6.73, 2.28, 28.09], [-2.31, 3.73, 7.61], [-4.62, 5.04, 6.8], [-4.62, 6.46, 9.22], [-2.31, 1.58, 9.35], [-2.31, 3.26, 11.61], [-4.62, 4.9, 11.61], [-4.62, 6.53, 13.92], [-2.31, 1.63, 13.92], [-2.31, 3.26, 16.23], [-4.62, 4.9, 16.23], [-4.62, 0.0, 18.53], [-2.31, 1.63, 18.53], [-2.31, 3.26, 20.84], [-4.62, 4.9, 20.84], [-4.62, 0.0, 23.15], [-2.31, 1.63, 23.15], [-2.28, 3.29, 25.38], [-4.61, 4.89, 25.36], [-4.61, 5.93, 27.95], [-2.51, 2.29, 28.08], [-11.54, 3.73, 7.61], [-0.0, 5.04, 6.8], [-0.0, 6.46, 9.22], [-11.54, 1.58, 9.35], [-11.54, 3.26, 11.61], [0.0, 4.9, 11.61], [-13.85, 6.53, 13.92], [-11.54, 1.63, 13.92], [-11.54, 3.26, 16.23], [-13.85, 4.9, 16.23], [0.0, 0.0, 18.53], [-11.54, 1.63, 18.53], [-11.54, 3.26, 20.84], [0.0, 4.9, 20.84], [0.0, 0.0, 23.15], [-11.54, 1.63, 23.15], [-11.54, 3.08, 25.6], [-13.78, 4.85, 25.43], [-0.79, 5.67, 27.99], [-11.54, 1.72, 28.16], [-13.25, 0.29, 39.28], [-1.14, 5.74, 37.98], [-13.25, 4.66, 36.6], [-1.17, 5.82, 33.14], [-13.25, 4.77, 31.84], [-13.24, 0.45, 30.52], [-2.87, 0.29, 39.28], [-4.6, 5.74, 37.98], [-2.87, 4.66, 36.6], [-4.61, 5.77, 33.04], [-2.88, 4.69, 31.73], [-2.83, 0.35, 30.4], [-1.14, 3.56, 39.28], [-2.87, 2.48, 37.98], [-1.14, 1.39, 36.6], [-2.91, 2.54, 33.06], [-1.13, 1.48, 31.81], [-1.12, 3.66, 30.46], [-6.33, 0.29, 39.28], [-8.06, 5.74, 37.98], [-6.33, 4.66, 36.6], [-8.05, 5.82, 33.14], [-6.35, 4.68, 31.74], [-6.39, 0.35, 30.41], [-4.6, 3.56, 39.28], [-6.33, 2.48, 37.98], [-4.6, 1.39, 36.6], [-6.31, 2.54, 33.07], [-4.61, 1.45, 31.7], [-4.61, 3.6, 30.28], [-9.79, 0.29, 39.28], [-11.52, 5.74, 37.98], [-9.79, 4.66, 36.6], [-11.53, 5.86, 33.21], [-9.82, 4.77, 31.85], [-9.83, 0.45, 30.52], [-8.06, 3.56, 39.28], [-9.79, 2.48, 37.98], [-8.06, 1.39, 36.6], [-9.78, 2.59, 33.2], [-8.1, 1.48, 31.82], [-8.1, 3.66, 30.46], [-11.52, 3.56, 39.28], [-13.25, 2.48, 37.98], [-11.52, 1.39, 36.6], [-13.28, 2.59, 33.2], [-11.54, 1.52, 31.91], [-11.53, 3.68, 30.54]], "relaxed_positions_A": [[-6.93, 3.73, 7.61], [-9.23, 5.04, 6.8], [-9.23, 6.46, 9.22], [-6.93, 1.58, 9.35], [-6.92, 3.26, 11.61], [-9.23, 4.9, 11.61], [-9.23, 6.53, 13.92], [-6.92, 1.63, 13.92], [-6.92, 3.26, 16.23], [-9.23, 4.9, 16.23], [-9.23, 0.0, 18.53], [-6.92, 1.63, 18.53], [-6.92, 3.26, 20.84], [-9.23, 4.9, 20.84], [-9.23, 0.0, 23.15], [-6.92, 1.63, 23.15], [-6.96, 3.3, 25.39], [-9.28, 4.89, 25.45], [-8.25, 5.7, 27.98], [-6.75, 2.21, 28.05], [-2.31, 3.73, 7.61], [-4.62, 5.04, 6.8], [-4.62, 6.46, 9.22], [-2.31, 1.58, 9.35], [-2.31, 3.26, 11.61], [-4.62, 4.9, 11.61], [-4.62, 6.53, 13.92], [-2.31, 1.63, 13.92], [-2.31, 3.26, 16.23], [-4.62, 4.9, 16.23], [-4.62, 0.0, 18.53], [-2.31, 1.63, 18.53], [-2.31, 3.26, 20.84], [-4.62, 4.9, 20.84], [-4.62, 0.0, 23.15], [-2.31, 1.63, 23.15], [-2.27, 3.3, 25.39], [-4.61, 4.88, 25.36], [-4.61, 5.9, 27.98], [-2.48, 2.21, 28.05], [-11.54, 3.73, 7.61], [-0.0, 5.04, 6.8], [-0.0, 6.46, 9.22], [-11.54, 1.58, 9.35], [-11.54, 3.26, 11.61], [0.0, 4.9, 11.61], [-13.85, 6.53, 13.92], [-11.54, 1.63, 13.92], [-11.54, 3.26, 16.23], [-13.85, 4.9, 16.23], [0.0, 0.0, 18.53], [-11.54, 1.63, 18.53], [-11.54, 3.26, 20.84], [0.0, 4.9, 20.84], [0.0, 0.0, 23.15], [-11.54, 1.63, 23.15], [-11.54, 3.11, 25.6], [-13.79, 4.89, 25.45], [-0.98, 5.71, 27.98], [-11.54, 1.69, 28.11], [-13.26, 0.3, 39.19], [-1.15, 5.75, 37.9], [-13.26, 4.67, 36.51], [-1.16, 5.82, 33.15], [-13.24, 4.77, 31.77], [-13.26, 0.44, 30.5], [-2.88, 0.3, 39.19], [-4.61, 5.75, 37.9], [-2.88, 4.67, 36.51], [-4.61, 5.8, 33.09], [-2.88, 4.68, 31.76], [-2.85, 0.36, 30.45], [-1.15, 3.56, 39.19], [-2.88, 2.49, 37.9], [-1.15, 1.4, 36.51], [-2.9, 2.55, 33.1], [-1.12, 1.47, 31.8], [-1.15, 3.67, 30.46], [-6.34, 0.3, 39.19], [-8.07, 5.75, 37.9], [-6.34, 4.67, 36.51], [-8.06, 5.82, 33.15], [-6.35, 4.68, 31.76], [-6.37, 0.36, 30.45], [-4.61, 3.56, 39.19], [-6.34, 2.49, 37.9], [-4.61, 1.4, 36.51], [-6.33, 2.55, 33.1], [-4.61, 1.44, 31.73], [-4.61, 3.61, 30.34], [-9.8, 0.3, 39.19], [-11.54, 5.75, 37.9], [-9.8, 4.67, 36.51], [-11.53, 5.88, 33.17], [-9.82, 4.77, 31.77], [-9.81, 0.44, 30.5], [-8.07, 3.56, 39.19], [-9.81, 2.49, 37.9], [-8.07, 1.4, 36.51], [-9.8, 2.6, 33.17], [-8.1, 1.47, 31.8], [-8.07, 3.67, 30.46], [-11.53, 3.56, 39.19], [-13.27, 2.49, 37.9], [-11.53, 1.4, 36.51], [-13.27, 2.6, 33.17], [-11.53, 1.51, 31.85], [-11.53, 3.67, 30.52]], "largest_force_eV_per_A": 0.026}, "notes_on_the_results": {"warnings": ["The Fermi level has reached r²SCAN's own conduction band, whose carriers hold it back, so the barriers are less sure. The edges are read just behind the relaxed atoms.", "The joined cell has rearranged, moving an atom of Cd in CdTe by 1.3 Å, and another search could end elsewhere.", "The crystals have begun to react or mix, and the values include that. These atoms have lost at least half of their shortest bonds to their own crystal, and are bonded to the other: 1 Te of CdTe (from Cd to Y)."]}, "run_times": ["structure search with the learned potential PET-MAD and D3 (108 atoms): 175 s on 16 vCPUs (AMD EPYC).", "r²SCAN+rVV10 potentials and edges of a bulk crystal in our DFT code (2 atoms): 4 s on 16 vCPUs (AMD EPYC).", "HSE06 band edges of a bulk crystal in our DFT code (2 atoms): 9 s on 16 vCPUs (AMD EPYC).", "r²SCAN+rVV10 relaxation of a slab in our DFT code, 2 runs (60 to 108 atoms): 103 to 508 s each on 16 vCPUs (AMD EPYC).", "r²SCAN+rVV10 single point of a slab in our DFT code, 2 runs (60 to 108 atoms): 116 to 228 s each on 16 vCPUs (AMD EPYC).", "r²SCAN+rVV10 relaxation of a slab in our DFT code (48 atoms): 224 s on 16 vCPUs (AMD EPYC).", "r²SCAN+rVV10 single point of a slab in our DFT code (48 atoms): 126 s on 16 vCPUs (Intel Xeon)."]}